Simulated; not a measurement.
{"formula": "Y2MoSiO8", "space_group": "I-4", "property": "band gap", "method": {"name": "HSE06, without phonons or spin–orbit coupling, but for the values that name the coupling", "program": "dft", "known_error": "In our tests on 25 oxides of early transition metals to which it gave 2 to 4 eV, HSE06 missed the measured gap, mostly an edge of absorption, by 0.4 eV on average, and was usually too wide."}, "notes": ["HSE06's band edges were sought on its k-mesh, at points where the ground state's bands lie at or near their edges, and where its own levels pointed to a narrower gap. So a place that symmetry doesn't fix is usually taken from those bands, and is only rough.", "Coordinates of k are in the reciprocal axes of the conventional cell."], "structure": {"cell": {"a": 5.032, "c": 11.001}, "sites": [["Y", "2a", 0, 0, 0], ["Y", "2c", 0, 0.5, 0.25], ["Mo", "2b", 0, 0, 0.5], ["Si", "2d", 0, 0.5, 0.75], ["O", "8g", 0.1493, 0.2674, 0.4195], ["O", "8g", 0.1564, 0.7283, 0.8323]], "relaxed_in": "r²SCAN", "starting_structure": "a guess, made by putting other elements into another crystal's structure, and relaxing or resizing it with learned potentials"}, "values": {"band_gap_eV": 3.72, "gap_type": "indirect", "valence_top_at": "near k = (0.14, 0.36, 1)", "conduction_bottom_at": "zone-boundary point k = (0.5, 0.5, 0)", "least_direct_gap_eV": 3.86, "least_direct_gap_at": "near k = (0.56, 0.38, 0)", "band_gap_with_spin_orbit_eV": 3.72}, "ground_state": {"method": "r²SCAN", "program": "dft", "energy_above_hull_meV_per_atom": 0, "band_gap_eV": 2.65, "magnetic_order": "none"}, "notes_on_the_results": {"notes": ["Spin–orbit coupling doesn't change the gap in r²SCAN on this structure, and so is taken not to change HSE06's."]}, "run_times": {"this_property": ["HSE06 single point with band energies (12 atoms, 75 k-points, bands at 8 k-points): 27 s on 16 vCPUs (AMD EPYC).", "r²SCAN+SOC single point with band energies (12 atoms, 75 k-points, with a search for the band edges over many further k-points): 26 s on 16 vCPUs (AMD EPYC).", "Together these used 14 vCPU-minutes.", "Of these, the runs added for a study of the band edges with spin–orbit coupling (methods run: r²SCAN+SOC) used 6.9 vCPU-minutes.", "A calculation may also rest on runs that weren't added for it."]}}